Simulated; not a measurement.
{"formula": "Ag4CdSi2S7", "space_group": "Cc", "property": "infrared spectrum", "method": {"name": "r²SCAN, from the harmonic vibrations at Γ and the Born charges", "program": "dft", "known_error": "In our tests of r²SCAN on 200 measured infrared and Raman lines of 41 crystals, half of the frequencies were within 1.6% and nine in ten within 7%, soft ones worst, but no intensity was compared with a measurement."}, "notes": ["By symmetry, the optical modes are 40A′ + 41A″, seen in both Raman and infrared spectra.", "Only a few kinds of bond are examined in naming a mode's motion, so it may also stretch others.", "The lines are at their harmonic, transverse frequencies. Stability away from Γ wasn't calculated. Intensities are areas, averaged over directions and for a mole of the formula as it's written. A relative one has the largest as 100. Brackets give the direction of the field that is absorbed. Only the main shares of the kinetic energy are given.", "The remaining notes are on the crystal's structure and ground state.", "r²SCAN puts Cu's and Ag's filled d levels too high, so such a compound's gap is typically 0.6 to 1.1 eV too narrow, and can close."], "caution": "Some of these results are doubtful; see the notes after them.", "structure": {"cell": {"a": 17.219, "b": 6.712, "c": 10.566, "beta": 93.35}, "sites": [["Ag", "4a", 0, 0.1034, 0], ["Ag", "4a", 0.0675, 0.2875, 0.3618], ["Ag", "4a", 0.219, 0.3033, 0.077], ["Ag", "4a", 0.2705, 0.1688, 0.46], ["Cd", "4a", 0.426, 0.1659, 0.1719], ["Si", "4a", 0.1362, 0.1856, 0.7157], ["Si", "4a", 0.3457, 0.3276, 0.7883], ["S", "4a", 0.0475, 0.3237, 0.8185], ["S", "4a", 0.1088, 0.1121, 0.1717], ["S", "4a", 0.1591, 0.3472, 0.5535], ["S", "4a", 0.2416, 0.1769, 0.8528], ["S", "4a", 0.3173, 0.3661, 0.2633], ["S", "4a", 0.3861, 0.1952, 0.6218], ["S", "4a", 0.4312, 0.2795, 0.9381]], "relaxed_in": "r²SCAN", "starting_structure": "a guess, made by putting other elements into another crystal's structure, and relaxing or resizing it with learned potentials"}, "values": {"infrared_active_lines": 81, "strongest_line_cm-1": 429, "its_intensity_km_per_mol": 727, "total_intensity_km_per_mol": 4546, "highest_polar_longitudinal_frequency_cm-1": 577, "lines": [{"frequency_cm-1": 27, "symmetry": "A′ (⊥ b)", "relative_intensity": 0, "raman_active": true, "kinetic_energy": "Ag 82%"}, {"frequency_cm-1": 29, "symmetry": "A′ (⊥ b)", "relative_intensity": 0, "raman_active": true, "kinetic_energy": "Ag 80%"}, {"frequency_cm-1": 29, "symmetry": "A″ (∥ b)", "relative_intensity": 0, "raman_active": true, "kinetic_energy": "Ag 85%"}, {"frequency_cm-1": 31, "symmetry": "A″ (∥ b)", "relative_intensity": 0, "raman_active": true, "kinetic_energy": "Ag 90%"}, {"frequency_cm-1": 33, "symmetry": "A′ (⊥ b)", "relative_intensity": 0, "raman_active": true, "kinetic_energy": "Ag 90%"}, {"frequency_cm-1": 33, "symmetry": "A″ (∥ b)", "relative_intensity": 0, "raman_active": true, "kinetic_energy": "Ag 87%"}, {"frequency_cm-1": 37, "symmetry": "A″ (∥ b)", "relative_intensity": 0, "raman_active": true, "kinetic_energy": "Ag 77%, S 18%"}, {"frequency_cm-1": 38, "symmetry": "A′ (⊥ b)", "relative_intensity": 0, "raman_active": true, "kinetic_energy": "Ag 85%"}, {"frequency_cm-1": 40, "symmetry": "A″ (∥ b)", "relative_intensity": 0, "raman_active": true, "kinetic_energy": "Ag 67%, Cd 20%"}, {"frequency_cm-1": 43, "symmetry": "A″ (∥ b)", "relative_intensity": 0, "raman_active": true, "kinetic_energy": "Ag 64%, Cd 23%"}, {"frequency_cm-1": 46, "symmetry": "A′ (⊥ b)", "relative_intensity": 0, "raman_active": true, "kinetic_energy": "Ag 71%, Cd 18%"}, {"frequency_cm-1": 48, "symmetry": "A′ (⊥ b)", "relative_intensity": 0, "raman_active": true, "kinetic_energy": "Ag 77%"}, {"frequency_cm-1": 49, "symmetry": "A″ (∥ b)", "relative_intensity": 0, "raman_active": true, "kinetic_energy": "Ag 78%"}, {"frequency_cm-1": 49, "symmetry": "A″ (∥ b)", "relative_intensity": 0, "raman_active": true, "kinetic_energy": "Ag 74%, Cd 16%"}, {"frequency_cm-1": 49, "symmetry": "A′ (⊥ b)", "relative_intensity": 0, "raman_active": true, "kinetic_energy": "Ag 70%, Cd 16%"}, {"frequency_cm-1": 54, "symmetry": "A′ (⊥ b)", "relative_intensity": 0, "raman_active": true, "kinetic_energy": "Ag 88%"}, {"frequency_cm-1": 58, "symmetry": "A″ (∥ b)", "relative_intensity": 0, "raman_active": true, "kinetic_energy": "Ag 59%, Cd 27%"}, {"frequency_cm-1": 64, "symmetry": "A″ (∥ b)", "relative_intensity": 0, "raman_active": true, "kinetic_energy": "Ag 77%"}, {"frequency_cm-1": 66, "symmetry": "A′ (⊥ b)", "relative_intensity": 0, "raman_active": true, "kinetic_energy": "Ag 58%, Cd 30%"}, {"frequency_cm-1": 68, "symmetry": "A″ (∥ b)", "relative_intensity": 0, "raman_active": true, "kinetic_energy": "Ag 76%"}, {"frequency_cm-1": 69, "symmetry": "A′ (⊥ b)", "relative_intensity": 0, "raman_active": true, "kinetic_energy": "Ag 46%, Cd 44%"}, {"frequency_cm-1": 73, "symmetry": "A′ (⊥ b)", "relative_intensity": 0, "raman_active": true, "kinetic_energy": "Ag 69%, Cd 18%"}, {"frequency_cm-1": 75, "symmetry": "A″ (∥ b)", "relative_intensity": 0, "raman_active": true, "kinetic_energy": "Cd 48%, Ag 37%"}, {"frequency_cm-1": 78, "symmetry": "A′ (⊥ b)", "relative_intensity": 0, "raman_active": true, "kinetic_energy": "Ag 59%, Cd 28%"}, {"frequency_cm-1": 81, "symmetry": "A′ (⊥ b)", "relative_intensity": 0, "raman_active": true, "kinetic_energy": "Ag 65%, Cd 21%"}, {"frequency_cm-1": 83, "symmetry": "A″ (∥ b)", "relative_intensity": 0, "raman_active": true, "kinetic_energy": "Ag 76%"}, {"frequency_cm-1": 93, "symmetry": "A″ (∥ b)", "relative_intensity": 0, "raman_active": true, "kinetic_energy": "Ag 62%, Cd 32%"}, {"frequency_cm-1": 124, "symmetry": "A′ (⊥ b)", "relative_intensity": 15, "raman_active": true, "kinetic_energy": "S 51%, Ag 20%, Si 18%", "motion": "stretches Ag–S"}, {"frequency_cm-1": 127, "symmetry": "A″ (∥ b)", "relative_intensity": 24, "raman_active": true, "kinetic_energy": "S 50%, Ag 23%", "motion": "stretches Ag–S"}, {"frequency_cm-1": 144, "symmetry": "A″ (∥ b)", "relative_intensity": 1, "raman_active": true, "kinetic_energy": "S 61%, Si 26%"}, {"frequency_cm-1": 145, "symmetry": "A′ (⊥ b)", "relative_intensity": 16, "raman_active": true, "kinetic_energy": "S 48%, Ag 24%, Si 19%", "motion": "stretches Ag–S"}, {"frequency_cm-1": 153, "symmetry": "A′ (⊥ b)", "relative_intensity": 7, "raman_active": true, "kinetic_energy": "S 54%, Ag 21%, Si 18%", "motion": "shifts Si₂S₇ groups"}, {"frequency_cm-1": 159, "symmetry": "A″ (∥ b)", "relative_intensity": 0, "raman_active": true, "kinetic_energy": "S 61%, Si 21%", "motion": "stretches Ag–S"}, {"frequency_cm-1": 163, "symmetry": "A′ (⊥ b)", "relative_intensity": 1, "raman_active": true, "kinetic_energy": "S 63%, Si 24%", "motion": "stretches Ag–S"}, {"frequency_cm-1": 165, "symmetry": "A″ (∥ b)", "relative_intensity": 0, "raman_active": true, "kinetic_energy": "S 66%, Si 25%", "motion": "stretches Ag–S"}, {"frequency_cm-1": 167, "symmetry": "A″ (∥ b)", "relative_intensity": 0, "raman_active": true, "kinetic_energy": "S 60%, Si 24%", "motion": "stretches Ag–S"}, {"frequency_cm-1": 171, "symmetry": "A′ (⊥ b)", "relative_intensity": 0, "raman_active": true, "kinetic_energy": "S 63%, Si 23%", "motion": "stretches Ag–S"}, {"frequency_cm-1": 178, "symmetry": "A′ (⊥ b)", "relative_intensity": 2, "raman_active": true, "kinetic_energy": "S 82%", "motion": "bends Si₂S₇ groups"}, {"frequency_cm-1": 182, "symmetry": "A″ (∥ b)", "relative_intensity": 0, "raman_active": true, "kinetic_energy": "S 77%", "motion": "bends Si₂S₇ groups"}, {"frequency_cm-1": 194, "symmetry": "A′ (⊥ b)", "relative_intensity": 2, "raman_active": true, "kinetic_energy": "S 85%", "motion": "bends Si₂S₇ groups"}, {"frequency_cm-1": 201, "symmetry": "A″ (∥ b)", "relative_intensity": 0, "raman_active": true, "kinetic_energy": "S 87%", "motion": "stretches Ag–S"}, {"frequency_cm-1": 206, "symmetry": "A′ (⊥ b)", "relative_intensity": 1, "raman_active": true, "kinetic_energy": "S 82%", "motion": "bends Si₂S₇ groups"}, {"frequency_cm-1": 208, "symmetry": "A″ (∥ b)", "relative_intensity": 0, "raman_active": true, "kinetic_energy": "S 81%", "motion": "bends Si₂S₇ groups"}, {"frequency_cm-1": 212, "symmetry": "A″ (∥ b)", "relative_intensity": 0, "raman_active": true, "kinetic_energy": "S 87%", "motion": "bends Si₂S₇ groups"}, {"frequency_cm-1": 213, "symmetry": "A′ (⊥ b)", "relative_intensity": 1, "raman_active": true, "kinetic_energy": "S 84%", "motion": "stretches Ag–S"}, {"frequency_cm-1": 226, "symmetry": "A′ (⊥ b)", "relative_intensity": 0, "raman_active": true, "kinetic_energy": "S 86%", "motion": "bends Si₂S₇ groups"}, {"frequency_cm-1": 227, "symmetry": "A″ (∥ b)", "relative_intensity": 0, "raman_active": true, "kinetic_energy": "S 78%", "motion": "bends Si₂S₇ groups"}, {"frequency_cm-1": 233, "symmetry": "A″ (∥ b)", "relative_intensity": 2, "raman_active": true, "kinetic_energy": "S 89%", "motion": "bends Si₂S₇ groups"}, {"frequency_cm-1": 237, "symmetry": "A′ (⊥ b)", "relative_intensity": 0, "raman_active": true, "kinetic_energy": "S 89%", "motion": "bends Si₂S₇ groups"}, {"frequency_cm-1": 240, "symmetry": "A″ (∥ b)", "relative_intensity": 0, "raman_active": true, "kinetic_energy": "S 85%", "motion": "bends Si₂S₇ groups"}, {"frequency_cm-1": 246, "symmetry": "A′ (⊥ b)", "relative_intensity": 2, "raman_active": true, "kinetic_energy": "S 92%", "motion": "bends Si₂S₇ groups"}, {"frequency_cm-1": 249, "symmetry": "A″ (∥ b)", "relative_intensity": 0, "raman_active": true, "kinetic_energy": "S 85%", "motion": "bends Si₂S₇ groups"}, {"frequency_cm-1": 255, "symmetry": "A′ (⊥ b)", "relative_intensity": 2, "raman_active": true, "kinetic_energy": "S 88%", "motion": "bends Si₂S₇ groups"}, {"frequency_cm-1": 257, "symmetry": "A″ (∥ b)", "relative_intensity": 5, "raman_active": true, "kinetic_energy": "S 88%", "motion": "bends Si₂S₇ groups"}, {"frequency_cm-1": 260, "symmetry": "A′ (⊥ b)", "relative_intensity": 5, "raman_active": true, "kinetic_energy": "S 85%", "motion": "bends Si₂S₇ groups"}, {"frequency_cm-1": 262, "symmetry": "A″ (∥ b)", "relative_intensity": 3, "raman_active": true, "kinetic_energy": "S 91%", "motion": "bends Si₂S₇ groups"}, {"frequency_cm-1": 265, "symmetry": "A′ (⊥ b)", "relative_intensity": 10, "raman_active": true, "kinetic_energy": "S 85%", "motion": "bends Si₂S₇ groups"}, {"frequency_cm-1": 269, "symmetry": "A′ (⊥ b)", "relative_intensity": 20, "raman_active": true, "kinetic_energy": "S 86%", "motion": "bends Si₂S₇ groups"}, {"frequency_cm-1": 272, "symmetry": "A″ (∥ b)", "relative_intensity": 0, "raman_active": true, "kinetic_energy": "S 85%", "motion": "bends Si₂S₇ groups"}, {"frequency_cm-1": 280, "symmetry": "A′ (⊥ b)", "relative_intensity": 1, "raman_active": true, "kinetic_energy": "S 90%", "motion": "bends Si₂S₇ groups"}, {"frequency_cm-1": 284, "symmetry": "A″ (∥ b)", "relative_intensity": 3, "raman_active": true, "kinetic_energy": "S 90%", "motion": "bends Si₂S₇ groups"}, {"frequency_cm-1": 285, "symmetry": "A′ (⊥ b)", "relative_intensity": 6, "raman_active": true, "kinetic_energy": "S 87%", "motion": "bends Si₂S₇ groups"}, {"frequency_cm-1": 291, "symmetry": "A″ (∥ b)", "relative_intensity": 2, "raman_active": true, "kinetic_energy": "S 88%", "motion": "bends Si₂S₇ groups"}, {"frequency_cm-1": 296, "symmetry": "A′ (⊥ b)", "relative_intensity": 6, "raman_active": true, "kinetic_energy": "S 86%", "motion": "bends Si₂S₇ groups"}, {"frequency_cm-1": 296, "symmetry": "A″ (∥ b)", "relative_intensity": 0, "raman_active": true, "kinetic_energy": "S 88%", "motion": "bends Si₂S₇ groups"}, {"frequency_cm-1": 357, "symmetry": "A″ (∥ b)", "relative_intensity": 0, "raman_active": true, "kinetic_energy": "S 84%, Si 16%", "motion": "stretches Si–S"}, {"frequency_cm-1": 359, "symmetry": "A′ (⊥ b)", "relative_intensity": 16, "raman_active": true, "kinetic_energy": "S 82%, Si 18%", "motion": "stretches Si–S"}, {"frequency_cm-1": 390, "symmetry": "A′ (⊥ b)", "relative_intensity": 4, "raman_active": true, "kinetic_energy": "S 96%", "motion": "stretches Si–S"}, {"frequency_cm-1": 390, "symmetry": "A″ (∥ b)", "relative_intensity": 0, "raman_active": true, "kinetic_energy": "S 96%", "motion": "stretches Si–S"}, {"frequency_cm-1": 422, "symmetry": "A″ (∥ b)", "relative_intensity": 5, "raman_active": true, "kinetic_energy": "S 58%, Si 42%", "motion": "stretches Si–S"}, {"frequency_cm-1": 429, "symmetry": "A′ (⊥ b)", "relative_intensity": 100, "raman_active": true, "kinetic_energy": "S 61%, Si 39%", "motion": "stretches Si–S"}, {"frequency_cm-1": 468, "symmetry": "A′ (⊥ b)", "relative_intensity": 4, "raman_active": true, "kinetic_energy": "Si 55%, S 44%", "motion": "stretches Si–S"}, {"frequency_cm-1": 469, "symmetry": "A″ (∥ b)", "relative_intensity": 15, "raman_active": true, "kinetic_energy": "Si 58%, S 42%", "motion": "stretches Si–S"}, {"frequency_cm-1": 503, "symmetry": "A′ (⊥ b)", "relative_intensity": 85, "raman_active": true, "kinetic_energy": "Si 64%, S 36%", "motion": "stretches Si–S antisymmetrically"}, {"frequency_cm-1": 511, "symmetry": "A′ (⊥ b)", "relative_intensity": 32, "raman_active": true, "kinetic_energy": "Si 62%, S 38%", "motion": "stretches Si–S antisymmetrically"}, {"frequency_cm-1": 514, "symmetry": "A″ (∥ b)", "relative_intensity": 40, "raman_active": true, "kinetic_energy": "Si 63%, S 37%", "motion": "stretches Si–S antisymmetrically"}, {"frequency_cm-1": 524, "symmetry": "A′ (⊥ b)", "relative_intensity": 45, "raman_active": true, "kinetic_energy": "Si 61%, S 39%", "motion": "stretches Si–S antisymmetrically"}, {"frequency_cm-1": 524, "symmetry": "A″ (∥ b)", "relative_intensity": 30, "raman_active": true, "kinetic_energy": "Si 62%, S 38%", "motion": "stretches Si–S antisymmetrically"}, {"frequency_cm-1": 539, "symmetry": "A″ (∥ b)", "relative_intensity": 33, "raman_active": true, "kinetic_energy": "Si 61%, S 39%", "motion": "stretches Si–S antisymmetrically"}, {"frequency_cm-1": 558, "symmetry": "A′ (⊥ b)", "relative_intensity": 39, "raman_active": true, "kinetic_energy": "Si 63%, S 37%", "motion": "stretches Si–S antisymmetrically"}, {"frequency_cm-1": 567, "symmetry": "A″ (∥ b)", "relative_intensity": 29, "raman_active": true, "kinetic_energy": "Si 63%, S 36%", "motion": "stretches Si–S antisymmetrically"}]}, "ground_state": {"method": "r²SCAN", "program": "dft", "energy_above_hull_meV_per_atom": 5, "magnetic_order": "none"}, "notes_on_the_results": {"notes": ["The second strongest line, at 503 cm⁻¹, is 85% as strong as the strongest, so a small error could make them change places.", "The Born charges, as means over directions and each element's atoms, are 1.06 for Ag, 2.34 for Cd, 2.97 for Si and −1.79 for S. A line's dipole needn't follow from the mean Born charges, since their principal values run from −3.29 to −0.84 for S."]}, "run_times": {"this_property": ["r²SCAN DFPT Γ-point phonons, permittivity and Born charges with their ground state (28 atoms, 24 k-points, further k-points of its own for the field's response): 5.5 min on 16 vCPUs (AMD EPYC)."]}}